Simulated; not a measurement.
{"property": "energy of slip along a plane", "host": "ZnTe", "host_structure": "zinc-blende", "slip": "slip by 1/6[1 1 -2] on (1 1 1), in the glide set, beside an intrinsic fault, as in twinning", "series": ["The slip by 1/6[1 1 -2] on (1 1 1), in the glide set, beside an intrinsic fault, as in twinning in zinc-blende crystals", "Slip in zinc-blende ZnTe"], "definition": "It's the generalised stacking-fault energy: the excess over the perfect crystal, for each unit of area, as the crystal above a plane slips on that below. Its highest value is the unstable fault energy, and isn't a dislocation's Peierls barrier. On the straight path the atoms and the cell relax only along the normal. No atom relaxes along the vector, and the plane keeps its smallest cell, so a lower route may exist.", "method": "r²SCAN, with plane waves and PAW, in a leaning periodic cell of 12 atoms with no vacuum, and one slip plane in its 21 Å. The learned potential PET-MAD mapped 99 shifts, up to 0.9 Å to either side of the straight path. It found no route over 4% lower, and r²SCAN's top fell by under 2% when it was shaken and freed sideways. The plane waves faded out smoothly about a cutoff of 360 eV, with Gaussian smearing of 0.05 eV, and energies are taken to zero width. It was relaxed on 6×6×1 (generalised) k-points, and its energy is on 11×11×1 (generalised). The DFT code's search for lower electronic states ran on each final structure, and included magnetic ones. HSE06, PBEsol and LDA repeated the highest points and the end as single points on r²SCAN's structures, at 300, 300 and 300 eV. The structures were scaled by 0.992 for PBEsol and 0.981 for LDA, which brings the pure host to that functional's own volume. HSE06 took the coarser mesh, and its energies add r²SCAN's change from that to the finer one. There is no spin–orbit coupling, and no vibration or temperature. Neighbours are listed out to 3.23 Å, or to 1.22 times the nearest one's distance if that is more.", "known_errors": "The energy of slip hasn't been checked against measurements. Cells half as long again moved six curves' tops by 0.3% on average. A search on a wider grid, with about four times the points, found no lower unbroken path for any of 20 curves drawn at random.", "geometry_r2SCAN": {"vector_in_the_printed_cells_ang": [2.162, 1.248, 0.0], "its_length_ang": 2.496, "gap_between_the_atomic_planes_ang": 0.883}, "straight_path": {"highest_energy_mJ_per_m2": {"r2SCAN": 627, "HSE06": 620, "PBEsol": 671, "LDA": 731}, "agreement": "The methods agree on the sign. They span 111, or 17% of their mean size.", "its_share_of_the_vector": 0.5, "steepest_slope_r2SCAN_GPa": 8.25, "curve_r2SCAN": {"share_of_the_vector": [0.0, 0.1, 0.2, 0.3, 0.4, 0.5, 0.6, 0.7, 0.8, 0.9, 1.0], "energy_mJ_per_m2": [24.6, 133, 334, 499, 596, 627, 595, 498, 332, 132, 23.7], "restoring_stress_GPa": [0.0, 7.46, 7.8, 5.27, 2.5, -0.01, -2.53, -5.3, -7.81, -7.44, 0.0], "expansion_along_the_normal_ang": [0.03, 0.08, 0.16, 0.25, 0.3, 0.32, 0.3, 0.25, 0.16, 0.08, 0.03], "gap_on_the_mesh_eV": [2.19, 2.09, 1.82, 1.58, 1.45, 1.41, 1.46, 1.6, 1.84, 2.11, 2.22], "shortest_distance_across_the_plane_ang": ["Te–Zn 2.65", "Te–Zn 2.56", "Te–Zn 2.52", "Te–Zn 2.51", "Te–Zn 2.50", "Te–Zn 2.50", "Te–Zn 2.50", "Te–Zn 2.51", "Te–Zn 2.52", "Te–Zn 2.56", "Te–Zn 2.65"]}, "at_the_highest_point_r2SCAN": {"on_the_coarser_mesh_mJ_per_m2": 625, "nearest_inequivalent_atoms": [{"element": "Te", "height_ang": -4.14, "neighbours_ang": "4 Zn at 2.648", "bader_charge_e": -0.6}, {"element": "Zn", "height_ang": -3.25, "neighbours_ang": "1 Te at 2.624, 3 Te at 2.649", "bader_charge_e": 0.63}, {"element": "Te", "height_ang": -0.63, "neighbours_ang": "2 Zn at 2.502, 1 Zn at 2.624", "bader_charge_e": -0.64}, {"element": "Zn", "height_ang": 0.63, "neighbours_ang": "2 Te at 2.502, 1 Te at 2.602", "bader_charge_e": 0.6}, {"element": "Te", "height_ang": 3.23, "neighbours_ang": "1 Zn at 2.602, 3 Zn at 2.650", "bader_charge_e": -0.6}, {"element": "Zn", "height_ang": 4.12, "neighbours_ang": "1 Te at 2.635, 3 Te at 2.650", "bader_charge_e": 0.61}], "cell_ang": [[4.323, 0.0, 0.0], [2.162, 3.744, 0.0], [-1.081, 1.872, 21.499]], "atoms_ang": ["Zn 2.162 1.248 0.353", "Te 2.162 1.248 2.987", "Zn 4.323 2.496 3.887", "Te 4.323 2.496 6.532", "Zn 2.162 1.248 7.419", "Te 2.162 1.248 10.043", "Zn 1.081 3.120 11.302", "Te 1.081 3.120 13.904", "Zn 3.243 4.368 14.794", "Te 3.243 4.368 17.430", "Zn 3.243 1.872 18.323", "Te 3.243 1.872 20.959"]}}, "energy_at_the_straight_path's_end_mJ_per_m2": {"r2SCAN": 23.7, "PBEsol": 22.9, "LDA": 24.9}, "perfect_crystal_r2SCAN": {"space_group": "F-43m (216)", "unstrained_cell_to_which_the_indices_refer": {"a_ang": 6.114, "b_ang": 6.114, "c_ang": 6.114, "alpha": 90.0, "beta": 90.0, "gamma": 90.0}, "bulk_modulus_at_fixed_shape_and_sites_GPa": 50, "unstrained_gap_eV": 1.8, "atoms": [{"element": "Zn", "neighbours_ang": "4 Te at 2.648", "bader_charge_e": 0.61}, {"element": "Te", "neighbours_ang": "4 Zn at 2.648", "bader_charge_e": -0.61}]}, "run_times": ["r²SCAN relaxation of the perfect crystal, in the DFT code (2 atoms): 9 s on 8 vCPUs (AMD EPYC).", "a search of paths of slip on the learned potential PET-MAD (8 atoms): 29 s on 16 vCPUs (AMD EPYC).", "r²SCAN single points of the perfect crystal, in the DFT code (12 atoms): 42 s on 8 vCPUs (Intel Xeon).", "r²SCAN relaxations and single points along a slip, in the DFT code, 2 runs (12 atoms): 65 to 458 s each on 16 vCPUs (Intel Xeon).", "HSE06 single points on r²SCAN's structures, in the DFT code (12 atoms): 318 s on 16 vCPUs (Intel Xeon).", "PBEsol search for the perfect crystal's volume, in the DFT code (2 atoms): 5 s on 8 vCPUs (AMD EPYC).", "PBEsol single points on r²SCAN's structures, in the DFT code (12 atoms): 30 s on 16 vCPUs (AMD EPYC).", "LDA search for the perfect crystal's volume, in the DFT code (2 atoms): 3 s on 8 vCPUs (AMD EPYC).", "LDA single points on r²SCAN's structures, in the DFT code (12 atoms): 41 s on 16 vCPUs (AMD EPYC)."]}